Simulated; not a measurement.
{"property": "cleavage with guests", "host": "Si", "host_structure": "diamond-cubic", "plane": "(1 1 1)", "guest": "Cu between sites", "coverage": "1.95 per nm², which is 1 in 4 of the plane's own cells", "series": ["The cleavage of diamond-cubic Si on (1 1 1), with guests between sites, 1 in 4 cells", "The cleavage of diamond-cubic Si on (1 1 1), with Cu between sites"], "definition": "The guests lie in an ordered sheet at the cut. The work of separation is the energy to part the crystal at a cut, per unit area, and so is the sum of the two new faces' energies. The rigid one moves the two sides apart with no atom relaxed, and the traction is its slope with the opening. The relaxed work's change for each guest is the guest's energy on the new face less that in the crystal, which is the segregation energy in Rice and Wang's theory of embrittlement. A negative one weakens the crystal. The number of guests is fixed, as in a fast fracture, and every cell is neutral. The relaxed work takes them from their lowest form in the crystal to their lowest on a face, and the rigid one parts the crystal as it has relaxed around them. The rigid values are those of one cut. The cut one layer further along, or one that leaves the guests on the other half, can be weaker. Other defects of the same atoms in the crystal, such as a guest on a host atom's site, with that atom pushed out, weren't searched, and may be lower. The z axis is the plane's normal, so a slab's upper face is (1 1 1).", "method": "r²SCAN in VASP 6.6.1 (a patched build), on 48 sites that are 18.8 Å thick, in a cell of 7.69 × 7.69 Å at 60°, with about 12.5 Å of vacuum once they're apart. The learned potential PET-MAD ranked the plane's cuts, of which r²SCAN's lowest was taken, and searched the clean faces for a reconstruction in this cell. It then relaxed the guest from a grid over the faces and from just under them, and from the crystal's empty spheres and bonds near the cut, in 270 relaxations. r²SCAN relaxed the lowest forms, and every value and structure here is DFT's. In the crystal the plane's lattice and the cell's lean were held, and its height relaxed on the coarser mesh, so the traction at no opening isn't quite zero. Moments were tried with the guest in the crystal and on a face. Proposed forms in which a layer peels off, or a whole dense plane of a clean face slides onto other sites, were left out, since in a metastable crystal they begin another phase. The slab's middle, with 16 of its atoms, was held as in the crystal. The rest was relaxed on 9 k-points, and the energy is on 25 k-points, with Gaussian smearing of 0.1 eV and, where its faces differ, a dipole correction. A relaxation had that only if the slab has a gap and its two vacuum levels differ by over 1 eV. The closed cell has the same points in the plane, and its cut was opened by lengthening its third vector, with fewer points along that as it opens. All values are from plane waves to 600 eV and the PAW datasets Si and Cu_GW. Stresses were corrected for the basis's Pulay stress. Moments, parallel on each face, were tried on the atoms that lose bonds, in the rigid cut and in any low slab with a gap under 0.6 eV. A magnetic state is given if it's over 4 meV lower, so where moments are just setting in, a traction can be too high by a few per cent of the peak. PBEsol and r²SCAN+rVV10 repeated the key energies, and the traction at r²SCAN's peak, as single points on its structures, strained to their own lattices, but for r²SCAN+rVV10, which is on r²SCAN's. HSE06 repeated the relaxed work on the unstrained structures and 4 k-points, with r²SCAN's change to the finer mesh added. The other functionals had the starting moments of r²SCAN's magnetic states, and tried no others. But where the guest's odd electron had no moment, HSE06 was also run with the cell's moment held at 1 μB, and the lower state is given. Holding it raised the closed cell by 0.18 eV and raised the slab by 0.20 eV. Bader's charges are from critic2. Its grid moves them by up to 0.07 e among the perfect crystal's like atoms, whose mean is given. In Si's buckled faces they make the raised atoms positive, though those are usually held to take the electrons, so they aren't a measure of how the dangling bonds are filled. Neighbours are listed out to 2.87 Å, or to 1.22 times the nearest one's distance if that is more, and gaps are those on the k-mesh. There is no spin–orbit coupling, zero-point motion or temperature.", "known_errors": "Values of this sort haven't been checked against measurements. In a few tests, a finer k-mesh, a thicker slab or single points in a second code, our DFT code, moved a guest's change in the relaxed work by about 0.01 eV, or under 1% of its cell's work. A harder search of 9 random cases moved none by over 0.01 eV. Those forms are included, but a face, or a guest on a site, may have a lower one too. The changes in the rigid work and the traction depend far more on the guest's form, and on how it lies to the cut: with N in AlN, two equally low forms give the first as 0.0 and −1.0 eV. ", "doubts": ["Some of these results are doubtful; see the notes after them."], "change_in_the_relaxed_work_eV_per_guest": {"r2SCAN": -1.48, "PBEsol": -1.25, "r2SCAN+rVV10": -1.44, "HSE06": -1.54}, "agreement_on_that_change": "The methods agree on the sign. They span 0.29 eV, or 20% of their mean size.", "change_in_the_relaxed_work_percent": {"r2SCAN": -15.3, "PBEsol": -13.7, "r2SCAN+rVV10": -13.6, "HSE06": -15.7}, "change_in_the_rigid_work_eV_per_guest": {"r2SCAN": -0.89, "PBEsol": -0.78, "r2SCAN+rVV10": -0.8}, "change_in_the_peak_traction_percent": {"r2SCAN": -9.4, "PBEsol": -7.2, "r2SCAN+rVV10": -8.8}, "agreement_on_the_traction's_change": "The methods agree on the sign. They span 2.2 percentage points, or 26% of their mean size.", "relaxed_work_of_separation_J_per_m2": {"with_guests": {"r2SCAN": 2.57, "PBEsol": 2.45, "r2SCAN+rVV10": 2.85, "HSE06": 2.58}, "clean": {"r2SCAN": 3.03, "PBEsol": 2.84, "r2SCAN+rVV10": 3.3, "HSE06": 3.06}}, "peak_traction_GPa": {"with_guests": {"r2SCAN": 20.2, "PBEsol": 19.8, "r2SCAN+rVV10": 20.8}, "clean": {"r2SCAN": 22.2, "PBEsol": 21.4, "r2SCAN+rVV10": 22.7}}, "cut": {"bonds_broken_in_the_cell": "4 Si–Si of 2.36 Å", "outermost_atoms": "4 Si on both faces", "gap_between_its_atomic_planes_ang": 2.36}, "perfect_crystal_r2SCAN": {"space_group": "Fd-3m (227)", "conventional_cell_to_which_the_indices_refer": {"a_ang": 5.44}, "gap_eV": 0.8, "atoms": [{"element": "Si", "neighbours_ang": "4 Si at 2.356", "bader_charge_e": 0.0}]}, "guest_in_the_crystal_r2SCAN": {"distance_from_the_cut's_middle_ang": 0.4, "neighbours_ang": "3 Si at 2.397, 1 Si at 2.428, 3 Si at 2.725, 3 Si at 2.746", "bader_charge_e": 0.04, "expansion_along_the_normal_ang": 0.03, "gap_eV": 0.0, "starts_on_the_coarser_mesh": [{"start": "one of the search's", "ended": "as the one given"}, {"start": "one of the search's", "energy_eV": 0.0}, {"start": "one of the search's", "energy_eV": 0.08, "distance_from_the_cut's_middle_ang": 1.79, "neighbours_ang": "3 Si at 2.321, 3 Si at 2.369"}, {"start": "a shake of the best", "energy_eV": 0.0}], "structure": {"cell_ang": [[7.693, 0.0, 0.0], [3.847, 6.663, 0.0], [0.0, 0.0, 18.873]], "atoms_ang": ["Si 1.934 1.095 1.202", "Si 3.853 2.203 1.990", "Si 3.858 2.206 4.347", "Si 5.780 3.316 5.134", "Si 5.780 3.316 7.493", "Si 7.703 4.426 8.279", "Si 7.704 4.427 10.637", "Si 9.627 5.537 11.421", "Si 9.627 5.537 13.778", "Si 11.549 6.647 14.561", "Si 11.561 6.654 16.918", "Si 13.474 7.758 17.723", "Si 3.869 4.419 1.202", "Si 5.780 5.542 1.990", "Si 5.780 5.535 4.347", "Si 7.695 6.652 5.141", "Si 7.703 6.648 7.496", "Si 9.627 7.758 8.279", "Si 9.627 7.758 10.637", "Si 11.552 8.867 11.417", "Si 11.557 8.865 13.773", "Si 13.474 9.980 14.561", "Si 13.474 9.966 16.918", "Si 15.434 11.068 17.692", "Si 5.780 1.109 1.202", "Si 7.708 2.203 1.990", "Si 7.702 2.206 4.347", "Si 9.627 3.307 5.141", "Si 9.627 3.315 7.496", "Si 11.551 4.426 8.279", "Si 11.550 4.427 10.637", "Si 13.474 5.539 11.417", "Si 13.474 5.544 13.773", "Si 15.398 6.647 14.561", "Si 15.386 6.654 16.918", "Si 17.320 7.801 17.692", "Si 7.692 4.419 1.202", "Si 9.627 5.537 2.034", "Si 9.627 5.537 4.395", "Si 11.559 6.652 5.141", "Si 11.551 6.648 7.496", "Si 13.474 7.758 8.279", "Si 13.474 7.758 10.631", "Si 15.395 8.867 11.417", "Si 15.391 8.865 13.773", "Si 17.320 9.979 14.512", "Si 17.320 9.979 16.854", "Si 19.206 11.068 17.692", "Cu 9.627 5.537 18.479"]}}, "guest_on_a_face_r2SCAN": {"face": "upper", "height_over_the_host's_outermost_atom_ang": -2.3, "neighbours_ang": "1 Si at 2.296, 1 Si at 2.349, 1 Si at 2.457, 3 Si at 2.474", "bader_charge_e": -0.13, "slab_gap_eV": 0.0, "work_function_eV": {"upper_face": 4.48, "lower_face": 4.68}, "starts_on_the_coarser_mesh": [{"start": "one of the search's", "energy_eV": 0.64, "face": "upper", "height_over_the_host's_outermost_atom_ang": 1.18, "neighbours_ang": "1 Si at 2.365, 3 Si at 2.381"}, {"start": "one of the search's", "energy_eV": 0.56, "face": "upper", "height_over_the_host's_outermost_atom_ang": 1.04, "neighbours_ang": "3 Si at 2.397, 1 Si at 2.910"}, {"start": "one of the search's", "energy_eV": 0.61, "face": "upper", "height_over_the_host's_outermost_atom_ang": 1.3, "neighbours_ang": "2 Si at 2.294, 1 Si at 2.377"}, {"start": "one of the search's", "ended": "as the one given"}, {"start": "a trial of moments", "energy_eV": 0.51, "face": "upper", "height_over_the_host's_outermost_atom_ang": 1.01, "neighbours_ang": "2 Si at 2.351, 1 Si at 2.531, 1 Si at 2.770", "moment_muB": 0.08}, {"start": "a trial of moments on the proposal", "energy_eV": 0.7, "face": "upper", "height_over_the_host's_outermost_atom_ang": 1.18, "neighbours_ang": "1 Si at 2.358, 3 Si at 2.381", "moment_muB": 0.0}, {"start": "a trial of moments on the proposal", "energy_eV": 0.53, "face": "upper", "height_over_the_host's_outermost_atom_ang": 1.05, "neighbours_ang": "2 Si at 2.334, 1 Si at 2.634, 1 Si at 2.722", "moment_muB": 0.07}, {"start": "a trial of moments on the proposal", "energy_eV": 0.69, "face": "upper", "height_over_the_host's_outermost_atom_ang": 1.29, "neighbours_ang": "2 Si at 2.290, 1 Si at 2.383", "moment_muB": 0.0}, {"start": "a trial of moments on the proposal", "energy_eV": 0.0}, {"start": "a shake of the best", "energy_eV": 0.0}], "structure": {"cell_ang": [[7.693, 0.0, 0.0], [3.847, 6.663, 0.0], [0.0, 0.0, 29.0]], "atoms_ang": ["Si 1.920 0.050 6.340", "Si 3.843 1.166 5.837", "Si 3.843 2.289 9.399", "Si 5.766 3.319 10.251", "Si 5.766 3.333 12.532", "Si 7.690 4.444 13.317", "Si 7.690 4.444 15.673", "Si 9.613 5.554 16.458", "Si 9.644 5.585 18.738", "Si 11.536 6.626 19.634", "Si 11.536 7.711 23.074", "Si 13.503 8.792 22.689", "Si 3.843 3.130 7.165", "Si 5.766 4.527 7.121", "Si 5.767 5.482 9.341", "Si 7.690 6.658 10.076", "Si 7.690 6.665 12.532", "Si 9.613 7.775 13.317", "Si 9.613 7.775 15.673", "Si 11.536 8.886 16.458", "Si 11.536 8.907 18.920", "Si 13.447 10.099 19.668", "Si 13.453 10.998 21.894", "Si 15.383 12.373 21.840", "Si 5.766 0.050 6.340", "Si 7.690 1.165 5.841", "Si 7.690 2.290 9.400", "Si 9.613 3.319 10.251", "Si 9.613 3.333 12.532", "Si 11.536 4.444 13.317", "Si 11.536 4.444 15.673", "Si 13.460 5.554 16.458", "Si 13.428 5.585 18.738", "Si 15.383 6.534 19.564", "Si 15.383 7.657 23.533", "Si 17.263 8.792 22.689", "Si 7.690 3.131 7.166", "Si 9.613 4.527 7.121", "Si 9.612 5.482 9.341", "Si 11.536 6.657 10.075", "Si 11.536 6.665 12.532", "Si 13.460 7.775 13.317", "Si 13.460 7.775 15.673", "Si 15.383 8.886 16.458", "Si 15.383 8.941 18.915", "Si 17.318 10.099 19.668", "Si 17.312 10.998 21.894", "Si 19.230 12.409 21.946", "Cu 15.383 8.114 21.229"]}}, "clean_slab_r2SCAN": {"ionisation_energy_of_the_highest_filled_level_which_may_be_a_surface_state_eV": 4.97, "largest_move_from_the_crystal's_sites_ang": 1.62, "gain_over_the_plane's_own_cell_by_reconstructing_J_per_m2": 0.12}, "rigid_opening_with_guests_r2SCAN": {"columns": ["opening_ang", "energy_J_per_m2", "traction_GPa", "gap_eV", "largest_moment_muB"], "rows": ["0 | 0.0 | -0.03 | 0.0 | –", "0.25 | 0.244 | 16.4 | 0.0 | –", "0.45 | 0.616 | 19.9 | 0.0 | –", "0.52 | 0.756 | 20.2 | 0.0 | –", "0.65 | 1.016 | 19.7 | 0.0 | –", "0.9 | 1.481 | 17.3 | 0.0 | –", "1.4 | 2.217 | 12.0 | 0.0 | 0.06", "2.2 | 2.769 | 2.72 | 0.0 | 0.24", "apart | 2.914 | – | 0.26 | 0.26"]}, "rigid_opening_clean_r2SCAN": {"columns": ["opening_ang", "energy_J_per_m2", "traction_GPa", "gap_eV", "largest_moment_muB"], "rows": ["0 | 0.0 | 0.01 | 0.81 | –", "0.25 | 0.252 | 17.1 | 0.78 | –", "0.45 | 0.648 | 21.6 | 0.74 | –", "0.6 | 0.979 | 22.2 | 0.7 | –", "0.65 | 1.09 | 22.2 | 0.68 | –", "0.9 | 1.627 | 20.5 | 0.51 | –", "1.4 | 2.517 | 13.9 | 0.2 | 0.09", "2.2 | 3.052 | 2.63 | 0.53 | 0.24", "apart | 3.193 | – | 0.68 | 0.26"]}, "notes_on_the_results": {"doubts": ["The clean slab's relaxation reaches its held middle, whose bonds changed by up to 4.2% and whose forces reach 0.6 eV/Å. So a thicker slab may give a lower work."]}, "run_times": ["r²SCAN relaxation of the crystal, in VASP (2 atoms): 70 s on 16 vCPUs (AMD EPYC).", "a search of cuts and their faces on the learned potential PET-MAD (12 atoms): 92 s on 16 vCPUs (AMD EPYC).", "r²SCAN relaxation of a slab, in VASP, 2 runs (12 atoms): 86 to 318 s each on 16 vCPUs (AMD EPYC).", "r²SCAN relaxation of a slab, from a shake, in VASP (12 atoms): 446 s on 16 vCPUs (AMD EPYC).", "a search of faces in a wider cell on the learned potential PET-MAD (48 atoms): 636 s on 16 vCPUs (AMD EPYC).", "r²SCAN relaxation of a slab, in VASP, 12 runs (48 to 49 atoms): 457 to 9,602 s each on 32 vCPUs (AMD EPYC, Intel Xeon).", "r²SCAN trial of moments, in VASP, 11 runs (48 to 49 atoms): 334 to 2,263 s each on 32 vCPUs (AMD EPYC, Intel Xeon).", "r²SCAN relaxation of a slab, from a shake, in VASP, 2 runs (48 to 49 atoms): 755 to 1,459 s each on 32 vCPUs (AMD EPYC, Intel Xeon).", "a search of a guest's sites on the learned potential PET-MAD (48 atoms): 521 s on 16 vCPUs (AMD EPYC).", "r²SCAN single point of the closed cell, in VASP, 5 runs (48 to 49 atoms): 81 to 289 s each on 32 vCPUs (AMD EPYC, Intel Xeon).", "r²SCAN single point of a slab, in VASP, 6 runs (48 to 49 atoms): 183 to 2,680 s each on 32 vCPUs (AMD EPYC, Intel Xeon).", "r²SCAN single point of a partly opened cut, in VASP, 14 runs (48 to 49 atoms): 276 to 1,758 s each on 32 vCPUs (AMD EPYC, Intel Xeon).", "PBEsol relaxation of the crystal, in VASP (2 atoms): 32 s on 16 vCPUs (AMD EPYC).", "PBEsol single point of the closed cell, in VASP, 2 runs (48 to 49 atoms): 170 to 200 s each on 32 vCPUs (AMD EPYC).", "PBEsol single point of a slab, in VASP, 4 runs (48 to 49 atoms): 252 to 1,015 s each on 32 vCPUs (AMD EPYC).", "PBEsol single point of a partly opened cut, in VASP, 2 runs (48 to 49 atoms): 192 to 258 s each on 32 vCPUs (AMD EPYC).", "r²SCAN+rVV10 single point of the closed cell, in VASP, 2 runs (48 to 49 atoms): 170 to 510 s each on 32 vCPUs (AMD EPYC).", "r²SCAN+rVV10 single point of a slab, in VASP, 4 runs (48 to 49 atoms): 531 to 1,103 s each on 32 vCPUs (AMD EPYC).", "r²SCAN+rVV10 single point of a partly opened cut, in VASP, 2 runs (48 to 49 atoms): 390 to 650 s each on 32 vCPUs (AMD EPYC, Intel Xeon).", "HSE06 single point of the closed cell, in VASP, 3 runs (48 to 49 atoms): 252 to 1,206 s each on 32 vCPUs (AMD EPYC, Intel Xeon).", "HSE06 single point of a slab, in VASP, 3 runs (48 to 49 atoms): 743 to 3,405 s each on 32 vCPUs (AMD EPYC, Intel Xeon).", "a search of a guest's sites under the faces on the learned potential PET-MAD, 2 runs (48 atoms): 59 to 87 s each on 16 vCPUs (AMD EPYC, Intel Xeon).", "a search of a guest's sites in the crystal on the learned potential PET-MAD (48 atoms): 128 s on 16 vCPUs (Intel Xeon).", "r²SCAN relaxation of the crystal with its guest, in VASP, 3 runs (49 atoms): 237 to 1,349 s each on 32 vCPUs (AMD EPYC, Intel Xeon).", "r²SCAN relaxation of the crystal with its guest, from a shake, in VASP (49 atoms): 996 s on 32 vCPUs (AMD EPYC)."]}